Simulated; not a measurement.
{"formula": "Nb2AsS10", "space_group": "P2_12_12", "property": "orbital make-up of the electronic states", "method": {"name": "r²SCAN+rVV10, with Löwdin's projections of the states", "program": "our DFT code", "known_error": "In our tests on 61 crystals, our DFT code and VASP agreed within 0.05 eV on a centre and 1 point on a share nine times in ten, but another choice of orbitals often changes a share by 10 to 60% of itself, and typically moves a centre by 0.1 eV, or by 0.3 for an early metal's d and 0.7 for a metal's p."}, "notes": ["Our DFT code projects the states on free atoms' orbitals, made orthogonal by Löwdin's method, and our own script averages over energy, so counts and shares are approximate.", "A shell's centre is the mean energy of the middle 80% of its filled states, over all its element's atoms, and its marks are the means around their 10% and 90% points. Its count includes its share of the bonds, so a formally empty shell has one too.", "Energies are from the valence-band top, and states are counted down to −17 eV. A shell may have gaps between its marks, so its centre is a mean and needn't be a level. Weight in a distant band can pull a mark far out, and the centre too.", "The shares of the highest filled and the lowest empty state are means over any states that are degenerate with them. Those within 0.3 eV can differ, since a flatter band nearby can outweigh that state.", "The rest of the states lies in shells that aren't named, such as most elements' outer s, or in no orbital, as between the atoms. Most metals' empty p shells aren't projected on, so their neighbours' counts and shares take in part of that weight.", "The remaining notes are on the crystal's structure and ground state.", "The gap in r²SCAN+rVV10 is typically 20 to 30% too narrow, by our tests."], "structure": {"cell": {"a": 13.065, "b": 14.079, "c": 7.203}, "sites": [["Nb", "4c", 0.0834, 0.2458, 0.434], ["Nb", "4c", 0.2092, 0.7484, 0.4346], ["As", "4c", 0.0598, 0.6549, 0.1092], ["S", "4c", 0.0604, 0.6205, 0.4045], ["S", "4c", 0.0655, 0.874, 0.3892], ["S", "4c", 0.0639, 0.8114, 0.6451], ["S", "4c", 0.0716, 0.5283, 0.9149], ["S", "4c", 0.0777, 0.2647, 0.0735], ["S", "4c", 0.1516, 0.3566, 0.6719], ["S", "4c", 0.1713, 0.11, 0.5917], ["S", "4c", 0.2001, 0.7311, 0.0725], ["S", "4c", 0.2013, 0.3842, 0.41], ["S", "4c", 0.222, 0.1346, 0.3292]], "relaxed_in": "r²SCAN+rVV10", "starting_structure": "a guess, made by putting other elements into another crystal's structure, and relaxing or resizing it with learned potentials"}, "values": {"filled_shells": {"Nb 4d": {"electrons_per_atom": 4.0, "centre_eV": -3.15, "lower_mark_eV": null, "upper_mark_eV": -0.2}, "As 4s": {"electrons_per_atom": 1.2, "centre_eV": -12.88, "lower_mark_eV": -16.3, "upper_mark_eV": -7.1}, "As 4p": {"electrons_per_atom": 2.7, "centre_eV": null, "lower_mark_eV": null, "upper_mark_eV": -3.5}, "S 3p": {"electrons_per_atom": 4.3, "centre_eV": -3.7, "lower_mark_eV": -7.0, "upper_mark_eV": -1.3}}, "shares_within_0.3_eV_of_the_valence_band_top_percent": {"Nb 4d": 70, "S 3p": 26, "the rest": 4}, "shares_within_0.3_eV_of_the_conduction_band_bottom_percent": {"S 3p": 59, "As 4s": 19, "Nb 4d": 13, "As 4p": 2, "the rest": 7}, "shares_of_the_highest_filled_state_percent": {"Nb 4d": 67, "S 3p": 29, "the rest": 4}, "shares_of_the_lowest_empty_state_percent": {"S 3p": 56, "As 4s": 19, "Nb 4d": 15, "As 4p": 3, "the rest": 7}}, "ground_state": {"method": "r²SCAN+rVV10", "program": "our DFT code", "energy_above_hull_meV_per_atom": 37, "magnetic_order": "none"}, "notes_on_the_results": {"notes": ["Part of As 4p lies far down, among the s bands, which pull its lower mark down to −13.6 eV, and can pull its centre too, which comes out at −7.59 eV, so neither is given as a value.", "Part of Nb 4d lies far down, among the s bands, which pull its lower mark down to −9.9 eV, so that isn't given as a value."]}, "run_times": {"this_property": ["Our DFT code, r²SCAN+rVV10 single point with density of states (52 atoms, 36 k-points, 160-point k-mesh for the density of states): 8.2 min on 16 vCPUs (Intel Xeon)."]}}